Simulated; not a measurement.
{"formula": "AlTa4Te6Se2", "space_group": "Imm2", "property": "Bader charges", "method": {"name": "r²SCAN+rVV10, with Bader's analysis of the density", "program": "our DFT code", "known_error": "In our tests on over 100 crystals, our DFT code's and VASP's mean charges of an element differed by 0.01 e in the median, and by about 0.3 e at most, in perchlorates, where our DFT code's match a calculation with all the electrons."}, "notes": ["Sites are numbered by element in the order of the structure's list, and are given only where an element's atoms differ by 0.05 e or more.", "A Bader charge is not an oxidation state: in a salt it's usually smaller, and in an alloy it also counts how the atoms share the space.", "Our own script averages the atoms' charges, and gives any maximum of the density on a bond between two like atoms of a non-metal or metalloid to those atoms.", "The values leave out spin–orbit coupling.", "The remaining notes are on the crystal's structure and ground state.", "r²SCAN+rVV10 can choose the wrong magnetic order, or give one to a crystal that really has none."], "caution": "The crystal's structure or ground state is in some doubt; see the notes after the results.", "structure": {"cell": {"a": 7.728, "b": 7.919, "c": 10.961}, "sites": [["Al", "2a", 0, 0, 0], ["Ta", "4c", 0.186, 0, 0.4148], ["Ta", "4d", 0, 0.21, 0.6059], ["Te", "4c", 0.2662, 0, 0.1455], ["Te", "4c", 0.2686, 0, 0.6578], ["Te", "4d", 0, 0.2786, 0.8753], ["Se", "4d", 0, 0.2623, 0.3803]], "relaxed_in": "r²SCAN+rVV10", "starting_structure": "a guess, made by putting other elements into another crystal's structure, and relaxing or resizing it with learned potentials"}, "values": {"mean_charges_e": {"Al": 1.98, "Ta": 1.27, "Te": -0.89, "Se": -0.88}, "charges_of_unlike_sites_e": {"Ta1": 1.24, "Ta2": 1.31, "Te1": -1.0, "Te2": -0.65, "Te3": -1.01}, "mean_basin_volumes_Å3": {"Al": 8.3, "Ta": 15.7, "Te": 34.7, "Se": 28.0}}, "ground_state": {"method": "r²SCAN+rVV10", "program": "our DFT code", "energy_above_hull_meV_per_atom": 0, "magnetic_order": "ferromagnetic", "kind_of_order_is_decided_in_this_method": false}, "notes_on_the_results": {"notes": ["The remaining notes are on the crystal's structure and ground state.", "The magnetic order is undecided, since the lowest states are too close to rank with confidence.", "The gap depends on the order: in r²SCAN+rVV10 and on the same k-points, another state, with opposed spins and no net moment, has a gap that is 0.09 eV wider.", "In r²SCAN+rVV10, a gap as narrow as this crystal's is often half the real one, or less."]}, "run_times": {"this_property": ["Our DFT code, r²SCAN+rVV10 single point with Bader charges (13 atoms, 128 k-points, spin-polarised): 47 s on 16 vCPUs (AMD EPYC)."]}}